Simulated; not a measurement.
{"material": "I4₁/a CaZnF₄(101) on P-3m1 Nd₂O₂Se(01-11)", "family": "junctions of semiconductors and insulators", "design": {"substrate": "Nd2O2Se", "film": "CaZnF4", "fit": 1}, "method": "One abrupt interface between two stoichiometric slabs in vacuum, at 0 K, with the film strained to the substrate. Indices are on the axes of each space group's standard setting. Each crystal was relaxed beforehand in r²SCAN+rVV10 in VASP. The learned potential PET-MAD ranked its faces and endings, and with D3 chose the arrangement, and but for magnetic metals and some other magnets set the film's thinning and inner displacements and each slab's far face, which DFT holds as they are. r²SCAN+rVV10 in our DFT code (PAW, 480 eV, dipole correction) relaxed up to 6 Å on each side of the interface, and the same atoms of each slab alone, for up to three pairs of endings. The values are those of the pair with the highest work of separation less the cost of its two cuts, which is the potential's less what the bare slabs gain in DFT. Band edges are those of the unstrained bulk crystals in HSE06, plus any spin–orbit shift from r²SCAN in VASP, lined up by the atoms' potentials in each slab's middle, and followed to the interface along any field there.", "check_against_measurements": {"summary": "The valence offsets were compared with published measurements on 103 pairs, whatever face was measured, and the conduction offsets on 40, many of them derived from measured gaps. They were 0.91 and 0.93 eV off (root mean square). Half of the valence offsets were within 0.38 eV, but 19 missed by over 1 eV, and the worst by 3.9 eV. Sorted afterwards, those with a face that is said to be made neutral by a partly filled plane, or with a warning of a field, did no better than predicting no change, and those with a gap of over 6 eV were about 1.2 eV off. The work and the dipole are unchecked. About a fifth of the library was added after this comparison: most of its magnets, ordered alloys and semimetals, every crystal of over 24 atoms, and those with Pr, Nd or a noble gas.", "properties": {"valence offset": {"bar": "missed, with a mean error in a change of 0.92 eV, against a bar of 0.35 and 1.76 for predicting no change", "least_change_taken_as_resolved": "0.95 eV"}, "conduction offset": {"bar": "missed, with a mean error in a change of 0.70 eV, against a bar of 0.35 and 1.42 for predicting no change", "least_change_taken_as_resolved": "0.95 eV"}}}, "known_limit": "Our DFT code often warns that a k-mesh, which is shifted off Γ, lacks the crystal's symmetry. For 107 bulk crystals with that warning, the HSE06 gaps were within 0.1 eV of VASP's. Its effect on the slabs is untested.", "warnings": ["The 4f electrons of Nd are held in the core, as for a trivalent atom, by pslibrary's PAW files with an added f projector that was set by agreement with VASP.", "In real Nd₂O₂Se, 4f levels can lie inside this gap, which may then be narrower, and neither code has them.", "Nothing tests how far the two crystals would react in time, or whether this interface could be grown. Other faces, endings or oxygen contents can give very different values."], "caution": "Some of these results are doubtful; see the notes after them.", "substrate": {"formula": "Nd2O2Se", "space_group": "P-3m1", "lattice_lengths_A": [3.991, 3.991, 7.023], "face": "(01-11)", "cells_in_the_ending": 1, "outer_planes_before_relaxing": "O, Nd₂Se at 0.9 Å, O at 1.8 Å", "on_the_relaxed_bare_face": "each element's outermost atom lies at a depth of 0.0 Å for O, 0.5 Å for Se and 0.6 Å for Nd", "hse06_gap_eV": 2.98, "r2scan_rvv10_gap_without_spin_orbit_coupling_eV": 2.46, "spin_orbit_coupling_included": true, "bare_ionisation_energy_eV": 5.22, "bare_electron_affinity_eV": 2.24}, "film": {"formula": "CaZnF4", "space_group": "I4_1/a", "lattice_lengths_A": [5.239, 5.239, 10.921], "face": "(101)", "cells_in_the_ending": 1, "outer_planes_before_relaxing": "F, Zn at 0.4 Å, F at 0.9 Å, F at 1.2 Å", "on_the_relaxed_bare_face": "each element's outermost atom lies at a depth of 0.0 Å for F, 0.8 Å for Zn and 1.4 Å for Ca", "note": "The lattice lengths are the unstrained crystal's, and the bare levels the strained film's.", "hse06_gap_eV": 7.82, "r2scan_rvv10_gap_without_spin_orbit_coupling_eV": 6.02, "spin_orbit_coupling_included": true, "bare_ionisation_energy_eV": 10.11, "bare_electron_affinity_eV": 2.29}, "fit": "3 cells of CaZnF₄(101) on 3 of Nd₂O₂Se(01-11), with [13-1] along [10-1-1], in 93.7 Å² and 234 atoms; the film is strained by −0.4% and −1.2% in the plane and +1.0% along its normal", "values": {"valence_offset_eV": -4.85, "conduction_offset_eV": -0.01, "work_of_separation_J_per_m2": 1.04, "shortest_distance_across_A": 1.92, "interface_dipole_eV": 0.03, "alignment": "between types I and II, as the two conduction edges are nearly level"}, "standard_errors": {}, "definitions": {"valence_offset_eV": "The film's valence edge less the substrate's.", "conduction_offset_eV": "The film's conduction edge less the substrate's.", "work_of_separation_J_per_m2": "The energy to part the interface into two relaxed slabs, with the film still strained.", "shortest_distance_across_A": "The shortest distance between an atom of the substrate and one of the film.", "interface_dipole_eV": "How far joining raises the film's levels against the substrate's, from where a common vacuum level puts them."}, "search": ["the learned potential PET-MAD, with D3's dispersion, relaxed 32 placings of 2 pairs of endings, and has a work of separation of 1.14 J/m² for this one", "Nd₂O₂Se ends, before relaxing and in one cell of its face, in O, Nd₂Se at 0.9 Å, O at 1.8 Å", "CaZnF₄ ends, before relaxing and in one cell of its face, in F, Zn at 0.4 Å, F at 0.9 Å, F at 1.2 Å", "the potential has no spin, and was given La in place of Nd"], "other_endings": ["in the same DFT with CaZnF₄ ending in CaF, F at 0.5 Å, F at 0.8 Å, Zn at 1.3 Å, which ranks 0.43 J/m² behind: valence offset −4.35 eV, conduction offset +0.49 eV, dipole −1.06 eV and work of separation 0.68 J/m², with a bare ionisation energy of 8.52 eV for CaZnF₄ and Ca–O nearest across (its joined cell's furthest atom, of F, moved 1.02 Å)"], "bonding": "shortest distance across 1.92 Å (Zn–O, the film's atom first); contacts within 1.17 times their covalent radii and 0.7 Å of both atoms' shortest: Zn–O 1.1 per nm² at 1.92 Å, Ca–O 1.1 per nm² at 2.32 Å, Zn–Se 2.1 per nm² at 2.33–2.38 Å, F–Nd 8.5 per nm² at 2.35–2.84 Å, Ca–Se 1.1 per nm² at 3.15 Å", "structure": {"cell_A": [[5.986, 7.827, 0.0], [-5.986, 7.827, 0.0], [0.0, 0.0, 50.4]], "symbols": "O Nd Se Nd O O Nd Se Nd O O Nd Se Nd O O Nd Se Nd O O Nd Se Nd O O Nd Se Nd O O Nd Se Nd O O Nd Se Nd O O Nd Se Nd O O Nd Se Nd O O Nd Se Nd O O Nd Se Nd O O Nd Se Nd O O Nd Se Nd O O Nd Se Nd O O Nd Se Nd O O Nd Se Nd O O Nd Se Nd O F Zn F F Ca F F Ca F F Zn F F Zn F F Ca F F Ca F F Zn F F Zn F F Ca F F Ca F F Zn F F Zn F F Ca F F Ca F F Zn F F Zn F F Ca F F Ca F F Zn F F Zn F F Ca F F Ca F F Zn F F Zn F F Ca F F Ca F F Zn F F Zn F F Ca F F Ca F F Zn F F Zn F F Ca F F Ca F F Zn F F Zn F F Ca F F Ca F F Zn F F Zn F F Ca F F Ca F F Zn F F Zn F F Ca F F Ca F F Zn F", "substrate_atoms": 90, "positions_from_the_learned_potential_A": [[1.99, 11.1, 6.77], [-0.01, 10.03, 7.34], [-0.0, 15.45, 7.28], [-3.99, 5.34, 7.74], [-0.0, 12.14, 8.53], [-0.0, 9.51, 9.71], [1.99, 8.44, 10.5], [-3.99, 6.13, 10.67], [-0.0, 11.63, 10.85], [2.0, 10.55, 11.64], [2.0, 7.95, 12.92], [-3.99, 6.9, 13.69], [0.0, 12.4, 13.83], [2.0, 10.08, 13.97], [0.0, 9.03, 14.74], [-3.99, 6.43, 16.03], [0.0, 13.2, 16.79], [2.0, 10.88, 16.93], [-0.0, 8.55, 17.07], [0.0, 15.33, 17.84], [0.03, 12.78, 19.19], [2.02, 11.71, 20.04], [-0.0, 9.38, 20.08], [0.03, 14.79, 20.42], [-3.83, 6.02, 21.13], [2.26, 11.12, 22.27], [0.0, 10.25, 22.97], [-2.07, 7.92, 23.94], [-4.04, 5.33, 23.6], [0.05, 12.47, 22.57], [-2.0, 11.1, 6.77], [-4.0, 10.03, 7.34], [1.99, 7.62, 7.28], [3.99, 5.34, 7.74], [1.99, 4.31, 8.53], [-3.99, 9.51, 9.71], [-2.0, 8.44, 10.5], [3.99, 6.13, 10.67], [1.99, 3.81, 10.85], [-2.0, 10.55, 11.64], [-2.0, 7.95, 12.92], [3.99, 6.9, 13.69], [2.0, 4.58, 13.83], [-2.0, 10.08, 13.97], [-3.99, 9.03, 14.74], [3.99, 6.43, 16.03], [2.0, 5.38, 16.79], [-2.0, 10.88, 16.93], [-3.99, 8.55, 17.07], [2.0, 7.5, 17.84], [1.96, 4.95, 19.15], [-2.01, 11.69, 19.95], [-4.03, 9.33, 20.11], [2.0, 7.08, 20.24], [3.9, 6.01, 21.0], [-2.2, 11.06, 22.17], [-4.03, 10.18, 23.14], [-5.95, 7.84, 23.45], [4.08, 5.41, 23.4], [1.95, 4.48, 24.0], [-0.0, 3.27, 6.77], [3.99, 10.03, 7.34], [-2.0, 7.62, 7.28], [-0.0, 5.34, 7.74], [-2.0, 4.31, 8.53], [3.99, 9.51, 9.71], [-0.0, 0.61, 10.5], [-0.0, 6.13, 10.67], [-2.0, 3.81, 10.85], [0.0, 2.73, 11.64], [-0.0, 0.13, 12.92], [0.0, 6.9, 13.69], [-2.0, 4.58, 13.83], [-0.0, 2.25, 13.97], [3.99, 9.03, 14.74], [-0.0, 6.43, 16.03], [-2.0, 5.38, 16.79], [0.0, 3.05, 16.93], [3.99, 8.55, 17.07], [-2.0, 7.5, 17.84], [-1.98, 4.95, 19.15], [-0.0, 3.86, 19.95], [4.04, 9.33, 20.09], [-2.0, 7.07, 20.23], [-0.03, 6.05, 21.07], [0.03, 3.43, 22.26], [4.11, 10.18, 23.14], [2.01, 7.89, 23.34], [-0.02, 5.56, 23.43], [-1.89, 4.48, 24.19], [-4.74, 9.2, 43.63], [-3.35, 4.97, 42.84], [-1.83, 6.32, 42.78], [-1.77, 3.84, 42.55], [0.05, 5.27, 42.21], [-4.21, 6.54, 42.07], [-4.17, 9.13, 41.06], [-2.4, 7.61, 40.95], [-0.28, 3.65, 40.37], [-0.72, 6.21, 40.16], [1.02, 12.85, 39.62], [-3.42, 6.21, 39.4], [-2.41, 8.72, 38.94], [-1.06, 4.87, 38.7], [-4.97, 9.03, 38.11], [0.36, 3.82, 37.79], [-3.54, 7.36, 37.39], [-1.59, 6.09, 37.28], [-1.94, 3.42, 36.32], [0.01, 7.37, 36.2], [-3.88, 5.71, 35.8], [-4.55, 8.32, 35.48], [-2.42, 4.75, 35.0], [-1.13, 6.12, 34.58], [-0.16, 3.4, 34.25], [-4.85, 7.38, 33.83], [-2.73, 3.81, 33.34], [-3.39, 6.42, 33.02], [-1.3, 7.36, 32.62], [0.65, 6.09, 32.51], [0.3, 3.42, 31.55], [2.25, 12.59, 31.43], [-1.64, 5.71, 31.03], [-2.31, 8.32, 30.71], [-0.21, 4.7, 30.24], [-4.82, 8.63, 29.77], [-3.88, 6.03, 29.35], [-2.38, 7.24, 29.2], [-0.51, 3.7, 28.61], [-1.19, 6.17, 28.17], [1.0, 2.13, 27.93], [-2.79, 8.39, 27.6], [-3.3, 5.77, 26.38], [-1.51, 4.33, 26.54], [0.28, 5.87, 25.98], [0.3, 3.21, 25.97], [-3.37, 7.63, 25.84], [-1.32, 11.09, 24.79], [1.25, 11.81, 43.63], [2.64, 7.58, 42.84], [4.16, 8.93, 42.78], [4.21, 6.45, 42.55], [-5.94, 7.88, 42.21], [1.78, 9.15, 42.07], [1.81, 11.74, 41.06], [3.59, 10.22, 40.95], [-0.28, 14.08, 40.37], [-0.72, 0.99, 40.16], [1.02, 7.63, 39.62], [2.56, 8.82, 39.4], [-2.41, 3.5, 38.94], [4.93, 7.47, 38.7], [1.02, 11.64, 38.11], [0.36, 14.25, 37.79], [2.45, 9.97, 37.39], [4.4, 8.7, 37.28], [4.04, 6.03, 36.32], [0.01, 2.16, 36.2], [2.1, 8.32, 35.8], [1.44, 10.93, 35.48], [3.57, 7.36, 35.0], [4.85, 8.73, 34.58], [-0.16, 13.84, 34.25], [1.13, 9.99, 33.83], [3.26, 6.42, 33.34], [2.6, 9.03, 33.02], [-1.3, 2.15, 32.62], [0.65, 0.87, 32.51], [0.3, 13.86, 31.55], [2.25, 7.37, 31.43], [4.34, 8.32, 31.03], [-2.31, 3.1, 30.71], [-0.2, 15.16, 30.22], [1.05, 11.44, 29.75], [2.02, 8.68, 29.51], [3.43, 9.92, 29.08], [-0.63, 14.19, 28.55], [4.91, 8.99, 28.26], [1.01, 12.69, 27.76], [2.76, 11.14, 27.68], [2.71, 8.06, 27.03], [4.82, 7.48, 26.5], [-5.05, 8.19, 26.54], [0.2, 13.41, 25.72], [2.12, 9.04, 25.44], [4.02, 9.68, 25.54], [1.25, 6.59, 43.63], [-3.35, 10.19, 42.84], [-1.83, 11.54, 42.78], [-1.77, 9.06, 42.55], [0.05, 10.49, 42.21], [1.78, 3.93, 42.07], [1.81, 6.52, 41.06], [3.59, 5.0, 40.95], [-0.28, 8.87, 40.37], [-0.72, 11.43, 40.16], [1.02, 2.41, 39.62], [2.56, 3.6, 39.4], [3.57, 6.11, 38.94], [-1.06, 10.08, 38.7], [1.02, 6.42, 38.11], [0.36, 9.03, 37.79], [2.45, 4.76, 37.39], [-1.59, 11.31, 37.28], [-1.94, 8.64, 36.32], [0.01, 12.59, 36.2], [2.1, 3.1, 35.8], [1.44, 5.71, 35.48], [-2.42, 9.96, 35.0], [-1.13, 11.34, 34.58], [-0.16, 8.62, 34.25], [1.13, 4.77, 33.83], [-2.73, 9.03, 33.34], [2.6, 3.82, 33.02], [-1.3, 12.58, 32.62], [0.65, 11.31, 32.51], [0.3, 8.64, 31.55], [-3.74, 9.98, 31.43], [-1.64, 10.92, 31.03], [3.68, 5.71, 30.71], [-0.08, 10.01, 30.31], [0.99, 6.16, 29.91], [2.23, 3.28, 29.43], [3.54, 4.7, 29.12], [-0.54, 8.96, 28.71], [-1.04, 11.67, 28.08], [0.85, 7.23, 27.93], [2.26, 5.37, 27.8], [-3.33, 10.73, 26.57], [-1.32, 9.96, 26.74], [1.48, 10.91, 24.95], [0.33, 8.69, 26.18], [1.94, 4.65, 25.94], [3.53, 5.91, 25.67]], "relaxed_positions_A": [[1.99, 11.1, 6.77], [-0.01, 10.03, 7.34], [-0.0, 15.45, 7.28], [-3.99, 5.34, 7.74], [-0.0, 12.14, 8.53], [-0.0, 9.51, 9.71], [1.99, 8.44, 10.5], [-3.99, 6.13, 10.67], [-0.0, 11.63, 10.85], [2.0, 10.55, 11.64], [2.0, 7.95, 12.92], [-3.99, 6.9, 13.69], [0.0, 12.4, 13.83], [2.0, 10.08, 13.97], [0.0, 9.03, 14.74], [-3.99, 6.43, 16.03], [0.0, 13.2, 16.79], [2.0, 10.88, 16.93], [0.0, 8.55, 17.07], [0.0, 15.33, 17.84], [0.03, 12.75, 19.13], [2.01, 11.71, 19.94], [-0.01, 9.36, 20.03], [0.02, 14.77, 20.3], [-3.84, 6.02, 21.03], [2.22, 11.11, 22.14], [0.01, 10.29, 22.83], [-2.07, 7.94, 23.75], [-4.03, 5.32, 23.33], [0.04, 12.49, 22.37], [-2.0, 11.1, 6.77], [-4.0, 10.03, 7.34], [1.99, 7.62, 7.28], [3.99, 5.34, 7.74], [1.99, 4.31, 8.53], [-3.99, 9.51, 9.71], [-2.0, 8.44, 10.5], [3.99, 6.13, 10.67], [1.99, 3.81, 10.85], [-2.0, 10.55, 11.64], [-2.0, 7.95, 12.92], [3.99, 6.9, 13.69], [2.0, 4.58, 13.83], [-2.0, 10.08, 13.97], [-3.99, 9.03, 14.74], [3.99, 6.43, 16.03], [2.0, 5.38, 16.79], [-2.0, 10.88, 16.93], [-3.99, 8.55, 17.07], [2.0, 7.5, 17.84], [1.96, 4.92, 19.11], [-1.99, 11.71, 19.86], [-4.02, 9.32, 20.04], [1.99, 7.06, 20.14], [3.9, 6.02, 20.9], [-2.18, 11.07, 22.05], [-4.04, 10.16, 22.89], [-5.95, 7.83, 23.35], [4.05, 5.37, 23.19], [1.94, 4.43, 23.82], [-0.0, 3.27, 6.77], [3.99, 10.03, 7.34], [-2.0, 7.62, 7.28], [-0.0, 5.34, 7.74], [-2.0, 4.31, 8.53], [3.99, 9.51, 9.71], [-0.0, 0.61, 10.5], [-0.0, 6.13, 10.67], [-2.0, 3.81, 10.85], [0.0, 2.73, 11.64], [0.0, 0.13, 12.92], [0.0, 6.9, 13.69], [-2.0, 4.58, 13.83], [0.0, 2.25, 13.97], [3.99, 9.03, 14.74], [0.0, 6.43, 16.03], [-2.0, 5.38, 16.79], [0.0, 3.05, 16.93], [3.99, 8.55, 17.07], [-2.0, 7.5, 17.84], [-1.99, 4.93, 19.11], [-0.01, 3.87, 19.85], [4.03, 9.33, 20.03], [-1.99, 7.04, 20.13], [-0.03, 6.04, 20.97], [0.01, 3.4, 22.13], [4.11, 10.19, 22.97], [1.99, 7.87, 23.19], [-0.01, 5.5, 23.25], [-1.9, 4.48, 24.0], [-4.74, 9.23, 43.41], [-3.35, 5.0, 42.62], [-1.83, 6.35, 42.56], [-1.78, 3.87, 42.34], [0.04, 5.3, 42.0], [-4.21, 6.57, 41.85], [-4.17, 9.16, 40.84], [-2.4, 7.64, 40.73], [-0.28, 3.68, 40.15], [-0.73, 6.24, 39.94], [1.02, 12.88, 39.4], [-3.42, 6.24, 39.18], [-2.42, 8.75, 38.73], [-1.06, 4.9, 38.48], [-4.97, 9.06, 37.9], [0.35, 3.85, 37.57], [-3.54, 7.39, 37.18], [-1.59, 6.12, 37.06], [-1.94, 3.45, 36.1], [0.01, 7.4, 35.98], [-3.88, 5.74, 35.59], [-4.55, 8.35, 35.27], [-2.42, 4.78, 34.78], [-1.14, 6.15, 34.36], [-0.16, 3.43, 34.03], [-4.86, 7.41, 33.61], [-2.73, 3.84, 33.12], [-3.39, 6.46, 32.8], [-1.3, 7.39, 32.4], [0.65, 6.12, 32.29], [0.3, 3.45, 31.33], [2.25, 12.62, 31.21], [-1.64, 5.74, 30.82], [-2.31, 8.35, 30.49], [-0.23, 4.73, 29.97], [-4.82, 8.66, 29.61], [-3.88, 6.06, 29.16], [-2.37, 7.28, 28.94], [-0.58, 3.62, 28.43], [-1.13, 6.11, 28.06], [1.01, 2.14, 27.76], [-2.77, 8.38, 27.34], [-3.26, 5.79, 26.26], [-1.53, 4.31, 26.28], [0.27, 5.85, 25.77], [0.34, 3.19, 25.85], [-3.47, 7.6, 25.58], [-1.32, 11.13, 24.61], [1.25, 11.84, 43.41], [2.64, 7.61, 42.62], [4.15, 8.96, 42.56], [4.21, 6.48, 42.34], [-5.94, 7.91, 42.0], [1.78, 9.18, 41.85], [1.81, 11.77, 40.84], [3.59, 10.25, 40.73], [-0.28, 14.11, 40.15], [-0.73, 1.02, 39.94], [1.02, 7.66, 39.4], [2.56, 8.85, 39.18], [-2.42, 3.53, 38.73], [4.92, 7.51, 38.48], [1.02, 11.67, 37.9], [0.35, 14.28, 37.57], [2.44, 10.0, 37.18], [4.4, 8.73, 37.06], [4.04, 6.06, 36.1], [0.01, 2.19, 35.98], [2.1, 8.35, 35.59], [1.43, 10.96, 35.27], [3.56, 7.39, 34.78], [4.85, 8.76, 34.36], [-0.16, 13.87, 34.03], [1.13, 10.02, 33.61], [3.26, 6.45, 33.12], [2.59, 9.06, 32.8], [-1.3, 2.18, 32.4], [0.65, 0.9, 32.29], [0.3, 13.89, 31.33], [2.25, 7.4, 31.21], [4.34, 8.35, 30.82], [-2.31, 3.13, 30.49], [-0.22, 15.18, 29.94], [1.07, 11.45, 29.59], [2.02, 8.71, 29.31], [3.46, 9.92, 28.85], [-0.68, 14.11, 28.35], [4.93, 8.89, 28.13], [1.04, 12.68, 27.55], [2.75, 11.11, 27.47], [2.75, 8.08, 26.84], [4.84, 7.46, 26.24], [-5.05, 8.14, 26.49], [0.26, 13.43, 25.59], [2.12, 9.05, 25.25], [4.01, 9.72, 25.33], [1.25, 6.62, 43.41], [-3.35, 10.22, 42.62], [-1.83, 11.57, 42.56], [-1.78, 9.09, 42.34], [0.04, 10.52, 42.0], [1.78, 3.96, 41.85], [1.81, 6.55, 40.84], [3.59, 5.03, 40.73], [-0.28, 8.9, 40.15], [-0.73, 11.46, 39.94], [1.02, 2.44, 39.4], [2.56, 3.63, 39.18], [3.57, 6.14, 38.73], [-1.06, 10.11, 38.48], [1.02, 6.45, 37.9], [0.35, 9.06, 37.57], [2.44, 4.79, 37.18], [-1.59, 11.34, 37.06], [-1.94, 8.67, 36.1], [0.01, 12.62, 35.98], [2.1, 3.13, 35.59], [1.43, 5.74, 35.27], [-2.42, 9.99, 34.78], [-1.14, 11.37, 34.36], [-0.16, 8.65, 34.03], [1.13, 4.8, 33.61], [-2.73, 9.06, 33.12], [2.59, 3.85, 32.8], [-1.3, 12.61, 32.4], [0.65, 11.34, 32.29], [0.3, 8.67, 31.33], [-3.74, 10.01, 31.21], [-1.64, 10.95, 30.82], [3.67, 5.74, 30.49], [-0.11, 10.01, 30.03], [1.01, 6.17, 29.72], [2.18, 3.37, 29.28], [3.57, 4.71, 28.87], [-0.56, 8.88, 28.52], [-0.99, 11.57, 27.97], [0.88, 7.22, 27.71], [2.3, 5.42, 27.59], [-3.28, 10.83, 26.55], [-1.32, 9.95, 26.49], [1.44, 10.91, 24.78], [0.37, 8.71, 26.06], [1.97, 4.64, 25.73], [3.57, 5.88, 25.43]], "largest_force_eV_per_A": 0.074}, "notes_on_the_results": {"warnings": ["The joined cell has rearranged, moving an atom of O in Nd₂O₂Se by 1.7 Å and an atom of F in CaZnF₄ by 2.7 Å, and another search could end elsewhere.", "The crystals have begun to react or mix, and the values include that. These atoms have lost at least half of their shortest bonds to their own crystal, and are bonded to the other: 1 F of CaZnF₄ (from Zn to Nd)."]}, "run_times": ["structure search with the learned potential PET-MAD and D3 (234 atoms): 981 s on 16 vCPUs (AMD EPYC).", "r²SCAN+rVV10 potentials and edges of a bulk crystal in our DFT code, 2 runs (5 to 12 atoms): 5 to 9 s each on 16 vCPUs (AMD EPYC).", "HSE06 band edges of a bulk crystal in our DFT code (5 atoms): 28 s on 16 vCPUs (AMD EPYC).", "HSE06 band edges of a bulk crystal in our DFT code (12 atoms): 11 s on 16 vCPUs (AMD EPYC).", "r²SCAN+rVV10 relaxation of a slab in our DFT code, 5 runs (90 to 234 atoms): 89 to 1,813 s each on 16 vCPUs (AMD EPYC, Intel Xeon).", "r²SCAN+rVV10 single point of a slab in our DFT code, 5 runs (90 to 234 atoms): 30 to 259 s each on 16 vCPUs (AMD EPYC, Intel Xeon)."]}